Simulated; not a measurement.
{"property": "local vibrational modes of a defect", "host": "zinc-blende GaP", "formula": "GaP", "defect": "N on a site of P", "symbol": "N_P", "charge": "0", "space_group_of_the_host": "F-43m", "series": ["Local modes of an atom on a site of P in zinc-blende GaP", "Local modes of N_P in zinc-blende GaP, by charge", "Local modes of N_P(0) across hosts"], "method": "Every value is calculated by DFT, and not measured, in the plane-wave PAW program VASP 6.6.1, and is in the meta-GGA r²SCAN unless it's under another method's name. The cell has 64 sites, on the lattice of r²SCAN in our DFT code, with a shifted 2×2×2 k-mesh, a cutoff of 500 eV and the PAW files Ga_d_GW, N_GW_new and P_GW. Each run began with a rough one in PBEsol. The form and spin that it starts from were the lowest at this charge in HSE06, in a search of many sites, shapes and spins in our DFT code, on an earlier build, in which this charge is stable for some Fermi levels. That leaves out states whose carrier spreads into the host's bands. Such a search misses a lower form in about 4% of cases. r²SCAN relaxed that start, and moved the light atom (N#1) by ±0.02 Å along three axes. The other force constants began as the perfect supercell's in r²SCAN, with guessed springs for new bonds. Those that a local mode needs were then calculated, by further moves along it, until at least 95% of it lay along calculated moves. That analysis is by our own code. To compare methods, r²SCAN, the screened hybrid HSE06 and the GGAs PBEsol and RPBE were each set to relax the defect in a cell of 64 sites with one k-point, and to move it there along the highest of those modes, up to three (only the highest of a degenerate set), allowing for a small change in their shape. All keep that one lattice. Each method's own would change its values. There is no dispersion term, spin–orbit coupling, temperature or zero-point expansion of the lattice.", "lab_check": "For modes of heavier atoms, r²SCAN passed a check against 45 measured lines in semiconductors, with none in an oxide. It found no mode for one. Its harmonic values of the rest were 2.0% off on average and 9% at worst, and its changes between defects in one host were 8% off, with the right sign in 269 of the 270 that were over 3%. HSE06 was about 2% off, and PBEsol and RPBE 3 to 4% too low. Over both H and heavier atoms, 45 isotope shifts were 4.6% off. Most of the measured lines were read in abstracts, reviews and tables, and no mode in a gap of the host's bands was among them.", "known_error": "No larger cell was tried in this host. In silicon, a cell of this size with this k-mesh mostly gave wavenumbers up to 3% lower than one of 216 sites, and another structure for H beside Pt or Ag. Harder PAW files at 950 eV changed 115 defects' modes by 0.5% on average and 7% at most. Moving every atom changed three defects' by at most 0.2%. A mode near a band's edge can count as local in one cell and not in another, and one can be missed if it's weakly localised, above all in a gap, or if it lies mostly on a displaced neighbour. Under 1,000 cm⁻¹ HSE06's values, which come from its forces, are now and then rough. ", "definitions": "A local mode here lies outside the perfect crystal's phonon bands (over 1% above their top, or in a gap and 2.5% clear of them), and has at least 30% of its kinetic energy on the light atoms and their neighbours. The defect's other atoms may have modes of their own, which are given apart, and only where they were calculated and lie over 2% above the bands. The point group is that of the atoms within about 3 Å of the defect, to 0.05 Å. Modes that it makes degenerate are given as one, at their mean, since the cell's shape and its k-points can split them, and can lower the point group too. Wavenumbers are harmonic unless they're called anharmonic, and are for each element's commonest isotope. Whether a mode shows in infrared absorption or Raman scattering isn't calculated. A light atom's force constants and own wavenumbers are with every other atom held, along its three principal axes, and aren't lines of a spectrum. Its quartiles are those of the wavenumbers among which its kinetic energy along that axis is shared once all atoms move. Inside the host's bands these are rough, since they rest mostly on the perfect crystal's force constants, and are no sharp lines. A small v is a vacancy.", "structure_in_r²SCAN": {"shape": "One N lies on a 4-fold site of P, with 4 Ga at 2.07 Å.", "point_group": "Td", "atoms_Å": {"N#1": "0.000 0.000 0.000", "Ga#2": "1.194 -1.194 1.194", "Ga#3": "1.195 1.194 -1.195", "Ga#4": "-1.194 1.194 1.195", "Ga#5": "-1.194 -1.195 -1.194"}, "largest_force_left_eV/Å": 0.004}, "electrons_in_r²SCAN": {"net_spin_μB": 0, "least_gap_within_one_spin_at_the_k_point_eV": 1.98, "energies_of_other_net_spins_above_it_unrelaxed_with_64_sites_and_one_k_point_eV": {"2 μB": 1.93}}, "top_of_the_host's_phonon_bands_in_r²SCAN": "398 cm⁻¹, from the force constants of a perfect cell of 216 sites. Those lack the long-range field of the longest longitudinal optical waves, which may lie higher, or in a gap. Without that field a gap among the optical bands can also close, and a mode in it then isn't listed.", "local_modes": [{"r²SCAN_wavenumber_cm⁻¹": 479, "degeneracy": 3, "split_in_this_cell_into_cm⁻¹": [479, 479, 478], "lies": "20% above the host's phonon bands", "shares_of_its_kinetic_energy": {"N#1": 0.91}, "isotopes_in_r²SCAN": [{"change": "¹⁵N in place of ¹⁴N at N#1", "wavenumber_cm⁻¹": 464, "shift_cm⁻¹": -14.6}], "by_method_with_64_sites_and_one_k_point_cm⁻¹": {"r²SCAN": 486, "HSE06": 494, "PBEsol": 470, "RPBE": 477}, "methods'_range_as_%_of_their_mean": 4.9}], "light_atoms_in_r²SCAN": [{"atom": "N#1", "neighbours_Å": {"Ga#2": 2.068, "Ga#5": 2.069, "Ga#3": 2.069, "Ga#4": 2.069}, "principal_axes": [{"axis": "0.15 0.17 0.97", "force_constant_eV/Å²": 11.1, "own_wavenumber_cm⁻¹": 464, "quartiles_cm⁻¹": [480, 480, 480]}, {"axis": "0.13 0.97 -0.19", "force_constant_eV/Å²": 11.1, "own_wavenumber_cm⁻¹": 463, "quartiles_cm⁻¹": [480, 480, 480]}, {"axis": "0.98 -0.16 -0.12", "force_constant_eV/Å²": 11.0, "own_wavenumber_cm⁻¹": 463, "quartiles_cm⁻¹": [480, 480, 480]}]}], "bonds_by_method_with_64_sites_and_one_k_point_Å": {"mean from N#1 to Ga#2, Ga#5, Ga#3 and Ga#4": {"r²SCAN": 2.069, "HSE06": 2.061, "PBEsol": 2.062, "RPBE": 2.072}}, "host_crystal": {"primitive_cell_Å": ["2.7260 -2.7260 0.0000", "-2.7260 0.0000 -2.7260", "2.7260 2.7260 0.0000"], "supercell_matrices": {"64 sites": [[-2, -4, -2], [-2, 0, 2], [-2, 0, -2]]}}, "run_times": ["r²SCAN relaxation, force constants and local modes, in VASP, in the small cell, on a 2×2×2 k-mesh (64 atoms): 2,500 s on 32 vCPUs (Intel Xeon).", "r²SCAN relaxation and displacements, in VASP, in the small cell (64 atoms): 630 s on 16 vCPUs (AMD EPYC).", "HSE06 relaxation and displacements, in VASP, in the small cell (64 atoms): 1,017 s on 32 vCPUs (Intel Xeon).", "PBEsol relaxation and displacements, in VASP, in the small cell (64 atoms): 231 s on 16 vCPUs (Intel Xeon).", "RPBE relaxation and displacements, in VASP, in the small cell (64 atoms): 329 s on 16 vCPUs (AMD EPYC).", "r²SCAN single point at another spin, in VASP, in the small cell (64 atoms): 201 s on 16 vCPUs (AMD EPYC)."]}